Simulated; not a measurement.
{"formula": "Sc2Nb2C3", "space_group": "C2/m", "property": "Bader charges", "method": {"name": "r²SCAN, with Bader's analysis of the density", "program": "our DFT code", "known_error": "In our tests on over 100 crystals, our DFT code's and VASP's mean charges of an element differed by 0.01 e in the median, and by about 0.3 e at most, in perchlorates, where our DFT code's match a calculation with all the electrons."}, "notes": ["A Bader charge is not an oxidation state: in a salt it's usually smaller, and in an alloy it also counts how the atoms share the space.", "Our own script averages the atoms' charges, and gives any maximum of the density on a bond between two like atoms of a non-metal or metalloid to those atoms.", "Electrons between the atoms, as in an electride, count as an atom's unless the density has a maximum there."], "structure": {"cell": {"a": 10.616, "b": 3.184, "c": 5.644, "beta": 98.63}, "sites": [["Sc", "4i", 0.1318, 0, 0.3789], ["Nb", "4i", 0.3717, 0, 0.0952], ["C", "2a", 0, 0, 0], ["C", "4i", 0.2494, 0, 0.7602]], "relaxed_in": "r²SCAN", "starting_structure": "a guess, made by putting other elements into another crystal's structure, and relaxing or resizing it with learned potentials"}, "values": {"mean_charges_e": {"Sc": 1.55, "Nb": 1.39, "C": -1.96}, "mean_basin_volumes_Å3": {"Sc": 11.0, "Nb": 15.2, "C": 13.9}}, "ground_state": {"method": "r²SCAN", "program": "our DFT code", "energy_above_hull_meV_per_atom": 3, "magnetic_order": "none"}, "run_times": {"this_property": ["Our DFT code, r²SCAN single point with Bader charges (7 atoms, 1,024 k-points): 9 s on 16 vCPUs (AMD EPYC)."]}}